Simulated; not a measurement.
{"material": "Fm-3m HfO₂(110) on Imma SiB₃(010)", "family": "junctions of semiconductors and insulators", "design": {"substrate": "SiB3", "film": "HfO2 Fm-3m", "fit": 1}, "method": "One abrupt interface between two stoichiometric slabs in vacuum, at 0 K, with the film strained to the substrate. Indices are on the axes of each space group's standard setting. Each crystal was relaxed beforehand in r²SCAN+rVV10 in VASP. The learned potential PET-MAD ranked its faces and endings, and with D3 chose the arrangement, and but for magnetic metals and some other magnets set the film's thinning and inner displacements and each slab's far face, which DFT holds as they are. r²SCAN+rVV10 in our DFT code (PAW, 480 eV, dipole correction) relaxed up to 6 Å on each side of the interface, and the same atoms of each slab alone, for up to three pairs of endings. The values are those of the pair with the highest work of separation less the cost of its two cuts, which is the potential's less what the bare slabs gain in DFT. Band edges are those of the unstrained bulk crystals in HSE06, plus any spin–orbit shift from r²SCAN in VASP, lined up by the atoms' potentials in each slab's middle, and followed to the interface along any field there.", "check_against_measurements": {"summary": "The valence offsets were compared with published measurements on 103 pairs, whatever face was measured, and the conduction offsets on 40, many of them derived from measured gaps. They were 0.91 and 0.93 eV off (root mean square). Half of the valence offsets were within 0.38 eV, but 19 missed by over 1 eV, and the worst by 3.9 eV. Sorted afterwards, those with a face that is said to be made neutral by a partly filled plane, or with a warning of a field, did no better than predicting no change, and those with a gap of over 6 eV were about 1.2 eV off. The work and the dipole are unchecked. About a fifth of the library was added after this comparison: most of its magnets, ordered alloys and semimetals, every crystal of over 24 atoms, and those with Pr, Nd or a noble gas.", "properties": {"valence offset": {"bar": "missed, with a mean error in a change of 0.92 eV, against a bar of 0.35 and 1.76 for predicting no change", "least_change_taken_as_resolved": "0.95 eV"}, "conduction offset": {"bar": "missed, with a mean error in a change of 0.70 eV, against a bar of 0.35 and 1.42 for predicting no change", "least_change_taken_as_resolved": "0.95 eV"}}}, "known_limit": "Our DFT code often warns that a k-mesh, which is shifted off Γ, lacks the crystal's symmetry. For 107 bulk crystals with that warning, the HSE06 gaps were within 0.1 eV of VASP's. Its effect on the slabs is untested.", "warnings": ["Only those faces of SiB₃ that have small cells were tried, so it may have one of lower energy.", "Nothing tests how far the two crystals would react in time, or whether this interface could be grown. Other faces, endings or oxygen contents can give very different values."], "caution": "Some of these results are doubtful; see the notes after them.", "substrate": {"formula": "SiB3", "space_group": "Imma", "lattice_lengths_A": [8.352, 12.542, 6.2], "face": "(010)", "cells_in_the_ending": 1, "outer_planes_before_relaxing": "Si₂, Si₂ at 1.2 Å, B₄ at 1.7 Å, B₄ at 2.2 Å (the cut goes through a plane of Si₄, and leaves it partly filled, with Si₂)", "on_the_relaxed_bare_face": "each element's outermost atom lies at a depth of 0.0 Å for Si and 1.2 Å for B", "hse06_gap_eV": 2.19, "r2scan_rvv10_gap_without_spin_orbit_coupling_eV": 1.53, "spin_orbit_coupling_included": false, "bare_ionisation_energy_eV": 5.93, "bare_electron_affinity_eV": 3.74}, "film": {"formula": "HfO2", "space_group": "Fm-3m", "lattice_lengths_A": [5.038, 5.038, 5.038], "face": "(110)", "cells_in_the_ending": 1, "outer_planes_before_relaxing": "HfO₂, HfO₂ at 1.8 Å", "on_the_relaxed_bare_face": "each element's outermost atom lies at a depth of 0.0 Å for O and 0.3 Å for Hf", "note": "The lattice lengths are the unstrained crystal's, and the bare levels the strained film's.", "hse06_gap_eV": 5.43, "r2scan_rvv10_gap_without_spin_orbit_coupling_eV": 4.29, "spin_orbit_coupling_included": true, "bare_ionisation_energy_eV": 6.73, "bare_electron_affinity_eV": 1.29}, "fit": "3 cells of HfO₂(110) on 1 of SiB₃(010), with [1-1-2] along [001], in 51.8 Å² and 227 atoms; the film is strained by +0.5% and −4.3% in the plane and +2.3% along its normal", "values": {"valence_offset_eV": -2.93, "conduction_offset_eV": 0.32, "work_of_separation_J_per_m2": 1.51, "shortest_distance_across_A": 1.74, "interface_dipole_eV": -2.13, "alignment": "straddling (type I), with the lower conduction edge in SiB₃ and the higher valence edge in SiB₃"}, "standard_errors": {}, "definitions": {"valence_offset_eV": "The film's valence edge less the substrate's.", "conduction_offset_eV": "The film's conduction edge less the substrate's.", "work_of_separation_J_per_m2": "The energy to part the interface into two relaxed slabs, with the film still strained.", "shortest_distance_across_A": "The shortest distance between an atom of the substrate and one of the film.", "interface_dipole_eV": "How far joining raises the film's levels against the substrate's, from where a common vacuum level puts them."}, "search": ["the learned potential PET-MAD, with D3's dispersion, relaxed 32 placings, and has a work of separation of 1.68 J/m² for this one", "SiB₃ ends, before relaxing and in one cell of its face, in Si₂, Si₂ at 1.2 Å, B₄ at 1.7 Å, B₄ at 2.2 Å (the cut goes through a plane of Si₄, and leaves it partly filled, with Si₂)", "HfO₂ ends, before relaxing and in one cell of its face, in HfO₂, HfO₂ at 1.8 Å"], "other_endings": [], "bonding": "shortest distance across 1.74 Å (O–Si, the film's atom first); contacts within 1.17 times their covalent radii and 0.7 Å of both atoms' shortest: O–Si 5.8 per nm² at 1.74–1.89 Å", "structure": {"cell_A": [[6.2, 0.0, 0.0], [0.0, 8.352, 0.0], [0.0, 0.0, 60.48]], "symbols": "Si Si Si Si B B B B B B B B B B B B B B B B B B B B B B B B Si Si Si Si Si Si Si Si B B B B B B B B B B B B B B B B B B B B B B B B Si Si Si Si Si Si Si Si B B B B B B B B B B B B B B B B B B B B B B B B Si Si Si Si Si Si Si Si B B B B B B B B B B B B B B B B B B B B B B B B Si Si Si Si Hf O O Hf O O Hf O O Hf O O Hf O O Hf O O Hf O O Hf O O Hf O O Hf O O Hf O O Hf O O Hf O O Hf O O Hf O O Hf O O Hf O O Hf O O Hf O O Hf O O Hf O O Hf O O Hf O O Hf O O Hf O O Hf O O Hf O O Hf O O Hf O O Hf O O Hf O O Hf O O Hf O O", "substrate_atoms": 128, "positions_from_the_learned_potential_A": [[3.73, 2.21, 8.15], [6.02, 2.19, 7.74], [3.08, 4.14, 9.1], [6.2, 0.41, 9.14], [6.16, 3.22, 9.63], [3.13, 7.54, 9.76], [6.15, 4.95, 9.8], [3.14, 0.93, 9.63], [1.4, 4.17, 10.11], [1.7, 0.03, 10.1], [4.74, 4.17, 10.21], [4.54, 8.35, 10.21], [0.97, 2.71, 11.05], [2.12, 6.89, 11.01], [0.94, 5.65, 11.02], [2.14, 1.47, 11.05], [5.24, 5.65, 11.08], [4.07, 1.46, 11.11], [5.23, 2.71, 11.13], [4.06, 6.88, 11.08], [1.43, 4.19, 11.93], [1.66, 8.35, 11.92], [4.81, 4.18, 12.01], [4.48, 8.33, 12.01], [0.03, 5.11, 12.47], [3.07, 0.9, 12.47], [0.03, 3.27, 12.47], [3.06, 7.42, 12.46], [3.11, 4.18, 13.01], [6.18, 8.35, 13.0], [0.39, 6.11, 14.19], [2.71, 6.42, 14.19], [0.39, 2.24, 14.19], [2.71, 1.94, 14.19], [6.18, 0.0, 15.38], [3.12, 4.18, 15.38], [3.08, 7.43, 15.91], [0.02, 3.25, 15.91], [3.08, 0.93, 15.91], [0.02, 5.1, 15.91], [4.49, 0.0, 16.39], [4.81, 4.18, 16.39], [1.68, 0.0, 16.45], [1.42, 4.18, 16.45], [4.06, 6.89, 17.3], [5.24, 2.71, 17.3], [4.06, 1.46, 17.3], [5.24, 5.64, 17.3], [2.14, 1.46, 17.34], [0.96, 5.64, 17.34], [2.14, 6.89, 17.34], [0.96, 2.71, 17.34], [4.52, 0.0, 18.19], [4.78, 4.18, 18.19], [1.71, 0.0, 18.26], [1.39, 4.18, 18.26], [3.12, 0.93, 18.74], [6.18, 5.1, 18.74], [3.12, 7.43, 18.74], [6.18, 3.25, 18.74], [0.02, 0.0, 19.26], [3.08, 4.18, 19.26], [3.49, 1.94, 20.46], [5.81, 2.24, 20.46], [3.49, 6.42, 20.46], [5.81, 6.11, 20.46], [3.08, 4.18, 21.66], [0.02, 0.0, 21.66], [6.18, 3.25, 22.18], [3.12, 7.43, 22.18], [6.18, 5.1, 22.18], [3.12, 0.93, 22.18], [1.39, 4.18, 22.66], [1.71, 0.0, 22.66], [4.78, 4.18, 22.73], [4.52, 0.0, 22.73], [0.96, 2.71, 23.57], [2.14, 6.89, 23.57], [0.96, 5.64, 23.57], [2.14, 1.46, 23.57], [5.24, 5.64, 23.61], [4.06, 1.46, 23.61], [5.24, 2.71, 23.61], [4.06, 6.89, 23.61], [1.42, 4.18, 24.46], [1.68, 0.0, 24.46], [4.81, 4.18, 24.53], [4.49, 0.0, 24.53], [0.02, 5.1, 25.01], [3.08, 0.93, 25.01], [0.02, 3.25, 25.01], [3.08, 7.43, 25.01], [3.12, 4.18, 25.53], [6.18, 0.0, 25.53], [0.39, 6.11, 26.73], [2.71, 6.42, 26.73], [0.39, 2.24, 26.73], [2.71, 1.94, 26.73], [6.16, 8.31, 27.95], [3.12, 4.23, 27.9], [3.04, 7.36, 28.56], [0.02, 3.36, 28.33], [3.04, 0.82, 28.39], [0.03, 5.18, 28.49], [4.46, 8.31, 28.96], [4.82, 4.23, 28.88], [1.64, 8.31, 29.06], [1.43, 4.22, 28.95], [4.06, 6.96, 30.03], [5.24, 2.69, 29.62], [4.03, 1.49, 29.67], [5.24, 5.59, 29.97], [2.12, 1.48, 29.74], [0.98, 5.59, 30.01], [2.09, 6.95, 30.08], [0.94, 2.69, 29.67], [4.52, 0.22, 30.76], [4.79, 3.98, 30.65], [1.66, 0.21, 30.89], [1.4, 3.99, 30.72], [3.1, 1.22, 31.21], [0.0, 4.79, 31.29], [3.12, 7.71, 31.47], [6.18, 2.99, 31.13], [6.12, 0.95, 31.76], [3.1, 3.4, 31.52], [3.61, 6.05, 32.6], [5.87, 5.99, 32.79], [5.75, 2.88, 52.47], [5.72, 0.77, 52.73], [1.66, 7.75, 52.74], [0.58, 0.09, 51.03], [2.63, 0.77, 50.86], [4.71, 7.78, 50.86], [3.69, 0.08, 48.97], [5.77, 0.74, 49.05], [1.63, 7.76, 49.04], [0.59, 0.09, 47.22], [0.59, 6.32, 47.22], [0.58, 2.21, 47.22], [3.68, 0.09, 45.4], [5.76, 0.75, 45.4], [1.61, 7.77, 45.4], [0.59, 0.09, 43.58], [0.59, 6.32, 43.58], [4.71, 7.77, 43.58], [3.68, 0.09, 41.76], [5.76, 0.75, 41.76], [1.61, 7.77, 41.76], [0.59, 0.09, 39.93], [0.59, 6.32, 39.93], [4.71, 7.77, 39.93], [3.67, 0.16, 38.23], [5.69, 0.76, 38.02], [1.58, 7.76, 38.12], [0.76, 8.32, 36.31], [0.63, 6.16, 36.35], [5.03, 7.74, 35.75], [3.68, 0.11, 34.4], [5.7, 0.96, 33.45], [1.69, 7.82, 34.56], [1.61, 5.66, 52.47], [1.58, 3.56, 52.73], [3.72, 2.18, 52.74], [2.65, 2.88, 51.03], [4.7, 3.56, 50.86], [0.57, 2.21, 50.86], [5.75, 2.87, 48.97], [1.64, 3.53, 49.05], [3.7, 2.19, 49.04], [2.65, 2.87, 47.22], [2.66, 0.75, 47.22], [2.65, 4.99, 47.22], [5.75, 2.87, 45.4], [1.62, 3.54, 45.4], [3.68, 2.21, 45.4], [2.65, 2.87, 43.58], [2.66, 0.75, 43.58], [0.58, 2.21, 43.58], [5.75, 2.87, 41.76], [1.62, 3.54, 41.76], [3.68, 2.21, 41.76], [2.65, 2.87, 39.93], [2.66, 0.75, 39.93], [0.58, 2.21, 39.93], [5.7, 2.89, 38.18], [1.49, 3.51, 38.01], [3.63, 2.31, 38.1], [2.7, 2.8, 36.13], [2.88, 0.66, 36.35], [0.68, 1.95, 35.98], [5.85, 2.81, 34.44], [1.63, 3.58, 34.43], [3.81, 2.14, 34.53], [3.68, 0.09, 52.47], [3.65, 6.34, 52.73], [5.79, 4.97, 52.74], [4.71, 5.66, 51.03], [0.57, 6.34, 50.86], [2.64, 4.99, 50.86], [1.62, 5.65, 48.97], [3.71, 6.31, 49.05], [5.77, 4.98, 49.04], [4.72, 5.65, 47.22], [4.72, 3.54, 47.22], [4.71, 7.77, 47.22], [1.62, 5.65, 45.4], [3.69, 6.32, 45.4], [5.75, 4.99, 45.4], [4.72, 5.65, 43.58], [4.72, 3.54, 43.58], [2.65, 4.99, 43.58], [1.62, 5.65, 41.76], [3.69, 6.32, 41.76], [5.75, 4.99, 41.76], [4.72, 5.65, 39.93], [4.72, 3.54, 39.93], [2.65, 4.99, 39.93], [1.61, 5.59, 38.17], [3.71, 6.46, 37.95], [5.67, 5.02, 38.14], [4.73, 5.64, 36.26], [4.94, 3.54, 36.24], [2.77, 4.88, 36.35], [1.61, 5.6, 34.65], [3.55, 6.23, 34.38], [5.71, 4.94, 34.29]], "relaxed_positions_A": [[3.73, 2.21, 8.15], [6.02, 2.19, 7.74], [3.08, 4.14, 9.1], [6.2, 0.41, 9.14], [6.16, 3.22, 9.63], [3.13, 7.54, 9.76], [6.15, 4.95, 9.8], [3.14, 0.93, 9.63], [1.4, 4.17, 10.11], [1.7, 0.03, 10.1], [4.74, 4.17, 10.21], [4.54, 8.35, 10.21], [0.97, 2.71, 11.05], [2.12, 6.89, 11.01], [0.94, 5.65, 11.02], [2.14, 1.47, 11.05], [5.24, 5.65, 11.08], [4.07, 1.46, 11.11], [5.23, 2.71, 11.13], [4.06, 6.88, 11.08], [1.43, 4.19, 11.93], [1.66, 8.35, 11.92], [4.81, 4.18, 12.01], [4.48, 8.33, 12.01], [0.03, 5.11, 12.47], [3.07, 0.9, 12.47], [0.03, 3.27, 12.47], [3.06, 7.42, 12.46], [3.11, 4.18, 13.01], [6.18, 8.35, 13.0], [0.39, 6.11, 14.19], [2.71, 6.42, 14.19], [0.39, 2.24, 14.19], [2.71, 1.94, 14.19], [6.18, 0.0, 15.38], [3.12, 4.18, 15.38], [3.08, 7.43, 15.91], [0.02, 3.25, 15.91], [3.08, 0.93, 15.91], [0.02, 5.1, 15.91], [4.49, 0.0, 16.39], [4.81, 4.18, 16.39], [1.68, 0.0, 16.45], [1.42, 4.18, 16.45], [4.06, 6.89, 17.3], [5.24, 2.71, 17.3], [4.06, 1.46, 17.3], [5.24, 5.64, 17.3], [2.14, 1.46, 17.34], [0.96, 5.64, 17.34], [2.14, 6.89, 17.34], [0.96, 2.71, 17.34], [4.52, 0.0, 18.19], [4.78, 4.18, 18.19], [1.71, 0.0, 18.26], [1.39, 4.18, 18.26], [3.12, 0.93, 18.74], [6.18, 5.1, 18.74], [3.12, 7.43, 18.74], [6.18, 3.25, 18.74], [0.02, 0.0, 19.26], [3.08, 4.18, 19.26], [3.49, 1.94, 20.46], [5.81, 2.24, 20.46], [3.49, 6.42, 20.46], [5.81, 6.11, 20.46], [3.08, 4.18, 21.66], [0.02, 0.0, 21.66], [6.18, 3.25, 22.18], [3.12, 7.43, 22.18], [6.18, 5.1, 22.18], [3.12, 0.93, 22.18], [1.39, 4.18, 22.66], [1.71, 0.0, 22.66], [4.78, 4.18, 22.73], [4.52, 0.0, 22.73], [0.96, 2.71, 23.57], [2.14, 6.89, 23.57], [0.96, 5.64, 23.57], [2.14, 1.46, 23.57], [5.24, 5.64, 23.61], [4.06, 1.46, 23.61], [5.24, 2.71, 23.61], [4.06, 6.89, 23.61], [1.42, 4.18, 24.46], [1.68, 0.0, 24.46], [4.81, 4.18, 24.53], [4.49, 0.0, 24.53], [0.02, 5.1, 25.01], [3.08, 0.93, 25.01], [0.02, 3.25, 25.01], [3.08, 7.43, 25.01], [3.12, 4.18, 25.53], [6.18, 0.0, 25.53], [0.39, 6.11, 26.73], [2.71, 6.42, 26.73], [0.39, 2.24, 26.73], [2.71, 1.94, 26.73], [6.17, 8.28, 27.95], [3.12, 4.25, 27.91], [3.06, 7.35, 28.59], [0.01, 3.34, 28.34], [3.06, 0.83, 28.4], [0.02, 5.2, 28.52], [4.47, 8.31, 28.97], [4.82, 4.23, 28.9], [1.65, 8.31, 29.05], [1.42, 4.22, 28.96], [4.08, 6.96, 30.06], [5.24, 2.7, 29.63], [4.04, 1.5, 29.67], [5.23, 5.59, 29.99], [2.12, 1.48, 29.74], [0.98, 5.59, 30.04], [2.09, 6.95, 30.11], [0.94, 2.69, 29.69], [4.54, 0.23, 30.77], [4.78, 3.99, 30.67], [1.67, 0.21, 30.91], [1.4, 3.99, 30.74], [3.12, 1.22, 31.2], [-0.01, 4.8, 31.32], [3.14, 7.73, 31.48], [6.18, 3.0, 31.15], [6.15, 0.94, 31.78], [3.1, 3.36, 31.53], [3.63, 6.08, 32.6], [5.89, 5.97, 32.84], [5.87, 2.84, 52.44], [5.84, 0.74, 52.7], [1.78, 7.72, 52.71], [0.71, 0.06, 51.01], [2.76, 0.74, 50.84], [4.83, 7.74, 50.83], [3.81, 0.05, 48.95], [5.9, 0.71, 49.02], [1.76, 7.73, 49.02], [0.71, 0.05, 47.19], [0.72, 6.29, 47.19], [0.71, 2.17, 47.19], [3.81, 0.05, 45.37], [5.88, 0.72, 45.37], [1.74, 7.74, 45.37], [0.71, 0.05, 43.55], [0.72, 6.29, 43.55], [4.84, 7.74, 43.55], [3.81, 0.05, 41.73], [5.88, 0.72, 41.73], [1.74, 7.74, 41.73], [0.71, 0.05, 39.91], [0.72, 6.29, 39.91], [4.84, 7.74, 39.91], [3.8, 0.14, 38.16], [5.8, 0.76, 38.04], [1.67, 7.74, 38.1], [0.89, 8.28, 36.25], [0.78, 6.12, 36.28], [5.14, 7.74, 35.8], [3.83, 0.07, 34.37], [5.77, 0.91, 33.47], [1.79, 7.87, 34.51], [1.74, 5.62, 52.44], [1.71, 3.52, 52.7], [3.85, 2.15, 52.71], [2.77, 2.84, 51.01], [4.83, 3.52, 50.84], [0.7, 2.17, 50.83], [5.88, 2.83, 48.95], [1.77, 3.49, 49.02], [3.83, 2.16, 49.02], [2.78, 2.83, 47.19], [2.78, 0.72, 47.19], [2.77, 4.95, 47.19], [5.88, 2.83, 45.37], [1.75, 3.5, 45.37], [3.81, 2.17, 45.37], [2.78, 2.83, 43.55], [2.78, 0.72, 43.55], [0.71, 2.17, 43.55], [5.88, 2.83, 41.73], [1.75, 3.5, 41.73], [3.81, 2.17, 41.73], [2.78, 2.83, 39.91], [2.78, 0.72, 39.91], [0.71, 2.17, 39.91], [5.81, 2.87, 38.1], [1.59, 3.49, 38.03], [3.72, 2.29, 38.09], [2.78, 2.78, 36.07], [2.99, 0.64, 36.33], [0.78, 1.93, 35.98], [5.94, 2.78, 34.41], [1.7, 3.6, 34.44], [3.9, 2.12, 34.51], [3.8, 0.05, 52.44], [3.77, 6.31, 52.7], [5.92, 4.93, 52.71], [4.84, 5.62, 51.01], [0.69, 6.31, 50.84], [2.77, 4.95, 50.83], [1.75, 5.61, 48.95], [3.83, 6.27, 49.02], [5.89, 4.94, 49.02], [4.84, 5.62, 47.19], [4.85, 3.5, 47.19], [4.84, 7.74, 47.19], [1.74, 5.62, 45.37], [3.82, 6.29, 45.37], [5.87, 4.95, 45.37], [4.84, 5.62, 43.55], [4.85, 3.5, 43.55], [2.77, 4.95, 43.55], [1.74, 5.62, 41.73], [3.82, 6.29, 41.73], [5.87, 4.95, 41.73], [4.84, 5.62, 39.91], [4.85, 3.5, 39.91], [2.77, 4.95, 39.91], [1.76, 5.56, 38.07], [3.8, 6.44, 37.97], [5.77, 5.02, 38.11], [4.83, 5.6, 36.19], [5.07, 3.48, 36.23], [2.92, 4.81, 36.4], [1.66, 5.64, 34.48], [3.62, 6.25, 34.48], [5.7, 4.87, 34.29]], "largest_force_eV_per_A": 0.075}, "notes_on_the_results": {"warnings": ["Alone, the slab of SiB₃ has states deep in its gap, as a face that isn't fully reconstructed does. Its bare levels, the dipole and the work may therefore be far from a real surface's, and so may the line-up where the crystals hardly bond.", "The joined cell has next to no gap in r²SCAN, so the offsets depend on how the states there are filled."]}, "run_times": ["structure search with the learned potential PET-MAD and D3 (227 atoms): 738 s on 16 vCPUs (AMD EPYC).", "r²SCAN+rVV10 potentials and edges of a bulk crystal in our DFT code, 2 runs (3 to 32 atoms): 7 to 14 s each on 16 vCPUs (AMD EPYC, Intel Xeon).", "HSE06 band edges of a bulk crystal in our DFT code, 2 runs (3 to 32 atoms): 8 to 16 s each on 16 vCPUs (Intel Xeon).", "r²SCAN+rVV10 relaxation of a slab in our DFT code, 3 runs (99 to 227 atoms): 98 to 1,766 s each on 16 vCPUs (AMD EPYC).", "r²SCAN+rVV10 single point of a slab in our DFT code, 3 runs (99 to 227 atoms): 51 to 388 s each on 16 vCPUs (AMD EPYC, Intel Xeon)."]}